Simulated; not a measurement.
{"material": "AlN with Sr on 16.7% of the cation sites and Ge on 16.7% of the cation sites, stress-free", "wanted": "its permittivity, stiffness and piezoelectric constants", "series": ["AlN with 8 X on cation sites and 8 Ge on cation sites, in a cell of 48 formula units, stress-free: the element X changes", "AlN with 8 Sr on cation sites and 8 X on cation sites, in a cell of 48 formula units, stress-free: the element X changes", "AlN with n Sr on cation sites and n Ge on cation sites, in a cell of 48 formula units, stress-free: the number n changes"], "method": "Plane-wave PAW DFT, at 0 K, in a neutral periodic cell of 48 formula units, Al32Sr8Ge8N48, with a smooth cutoff centred at 570 eV. Structures were searched with the learned potential PET-MAD, and relaxed on the forces of r²SCAN+rVV10. The cations are in one fixed quasi-random arrangement. The cell's a and c are relaxed, and it keeps its hexagonal shape.", "phases": {"wurtzite": {"not_found": "It had 1 of its 24 columns turn over. It ended with a mean buckling of 0.61 Å, 1 column flat, and its atoms 0.24 Å rms sideways from their sites."}}, "run_times": ["one phase's search with PET-MAD, and its r²SCAN+rVV10 relaxations, 2 runs (96 atoms): 178 to 218 s each on 8 vCPUs (AMD EPYC, Intel Xeon)."]}